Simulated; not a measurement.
{"formula": "FrPtAtO6", "space_group": "P312", "property": "effective masses", "method": {"name": "r²SCAN without spin–orbit coupling or phonons, as the bare bands' conductivity masses, averaged over each edge's carriers at 300 K", "program": "The DFT code and BoltzTraP2 26.3.1"}, "notes": ["A carrier's mass is the harmonic mean over directions.", "The distance to the next band is the least at one k-point, among the states within 0.1 eV of the edge.", "Spin–orbit coupling on its heavy atoms can change the masses markedly.", "Coordinates of k are in the reciprocal axes of the conventional cell.", "The remaining notes are on the crystal's structure and ground state.", "Nearly all the compounds of At and Fr from which the hull is built are copies of like elements' compounds, so a missing competing phase is likelier than usual.", "Spin–orbit coupling, left out unless a result names it, is strong in At. In our r²SCAN tests it raised four astatides' formation energies by 0.2 eV per At atom, lowered KAtF₄'s by as much, and narrowed the astatides' gaps by up to 0.9 eV.", "In our tests on compounds of Rh, Ir, Pd, Pt or Au with oxygen or a halogen, the gap in r²SCAN was typically 30 to 50% narrower than HSE06's, which may itself be too wide.", "With spin–orbit coupling a gap in r²SCAN is usually too narrow, so it needn't be nearer the real one than the gap without."], "caution": "Some of these results are doubtful; see the notes after them.", "values": {"electron_mass_mₑ": 2.9, "electron_masses_by_direction_mₑ": {"in the ab plane": 4.7, "along c": 1.7}, "electron_density_of_states_mass_mₑ": 2.7, "effective_density_of_conduction_states_at_300_K_per_cm3": 1.1e+20, "conduction_bottom_at": "Γ", "distance_to_the_next_conduction_band_eV": 1.63, "hole_mass_mₑ": 4.2, "hole_masses_by_direction_mₑ": {"in the ab plane": 3.2, "along c": 10}, "hole_density_of_states_mass_mₑ": 10, "effective_density_of_valence_states_at_300_K_per_cm3": 8.1e+20, "valence_top_at": "M", "distance_to_the_next_valence_band_eV": 0.05}, "structure": {"cell": {"a": 5.348, "c": 7.007}, "sites": [["Fr", "1a", 0, 0, 0], ["Pt", "1d", "1/3", "2/3", 0.5], ["At", "1f", "2/3", "1/3", 0.5], ["O", "6l", 0.0096, 0.3728, 0.6573]], "relaxed_in": "r²SCAN", "starting_structure": "a guess, made by putting other elements into another crystal's structure, with its cell estimated from like compounds, by learned potentials and a fit to DFT's volumes"}, "ground_state": {"method": "r²SCAN", "program": "dft", "energy_above_hull_meV_per_atom": 64, "magnetic_order": "none"}, "notes_on_the_results": {"notes": ["With spin–orbit coupling the conduction bottom is at a point near k = (0.33, 0.33, 0.18), so the electrons' masses may differ from these.", "The gap of these bands, 1.12 eV, is well under HSE06's with spin–orbit coupling, 1.90, so their edges may be other states than the real ones, or have other shapes."], "on_the_method": {"known_error": "We have no test on bands as narrow as its holes', whose masses depend strongly on the functional, and whose real carriers often hop as small polarons."}}, "run_times": {"this_property": ["r²SCAN single point with band energies (9 atoms, 81 k-points, bands at 50 k-points): 21 s on 4 vCPUs (Intel Xeon).", "r²SCAN single point with band energies, 4 runs (9 atoms, 81 k-points): from 18 s to 30 s (both of those: bands at 320 k-points) on 16 vCPUs (Intel Xeon), summing to 89 s.", "BoltzTraP2, band interpolation and Boltzmann transport (9 atoms, 4 bands, 536 irreducible k-points): 9 s on 4 vCPUs (AMD EPYC).", "Together these used 26 vCPU-minutes."]}}